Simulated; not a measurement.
{"reaction": "MoHCp(CO)2 + CH4 → MoH2(CH3)Cp(CO)2", "what": "Oxidative addition in the gas: the metal inserts into the C–H bond of CH4.", "abbreviations": {"Cp": "cyclopentadienyl, C5H5"}, "about": "One reaction of two uncharged molecules in the gas. The first is a precursor for atomic layer or chemical vapour deposition, a fragment of one or the product of its earlier exchanges, and the other a co-reactant, etchant, by-product or radical that it may meet. Such reactions run where doses overlap, and are only analogues of those on a surface. The reaction was listed by rule, so the same pair may react faster in another way, and its molecules may never have been made. Each is taken as a monomer, though some, such as BH3 and many of Al's, dimerise. Formulas show which atoms are joined, and no multiple bonds.", "method": {"program": "PySCF 2.15.1, in Gaussian basis sets with density fitting. Elements beyond Kr have scalar-relativistic core potentials, and lighter ones no relativity.", "search": "The learned potential OrbMol-v2 searched each molecule's shapes, conformers and spins. It sought the path from random guesses with the bonds half made, and by drawing the free molecules together, and followed each saddle down on both sides. Isomers of one complex are taken to interconvert freely.", "structures": "The lowest few forms of each molecule and the lowest path's saddles were relaxed in ωB97X-D3(BJ), in def2-TZVP with def2-SVP on C and H. So were that path's intermediates, and the reactants' complex and the deepest one where the potential binds them by over 34 kJ/mol, in one whole spin. That functional also gave the harmonic vibrations (by finite differences), the dipoles, the Mayer bond orders and the Hirshfeld charges, whose free atoms are spherical, spin-restricted Hartree–Fock ones.", "energies": "Single points on those structures in def2-TZVPD, with no counterpoise correction. ωB97M-V is the main method, and each molecule has the spin that is lowest in it. Open shells are unrestricted, and so is a singlet saddle, pair's complex or molecule with a partly filled d shell, where ωB97X-D3(BJ) finds that lower. Those states were tested for stability only in that functional, from which the others start. The d⁰ molecules of Cr, Ru and Os were tested too, unless a doubt says otherwise, but are taken as open shells only where all four functionals prefer that by 8 kJ/mol or more, since exact exchange favours it. Other singlet molecules are restricted and untested. r²SCAN has no exact exchange, and usually puts barriers too low. Spin–orbit coupling is left out, but for the levels of free O, OH and halogen atoms, which are from separate first-order PBE0 runs in our DFT code.", "thermal_terms": "Ideal gases at 1 bar, of rigid rotors with unscaled harmonic vibrations, each in one conformer. The entropy of modes under about 100 cm⁻¹ is damped by Grimme's formula. All the methods share these terms.", "rates": "Transition-state theory from the free reactants over each saddle, with Eckart's tunnelling. That is in series with their meeting, as hard spheres 5 Å across, and with the products' parting, by detailed balance with such a meeting (or for a single product, with its falling apart at kT/h). They're forward rates, in the limit of high pressure, with any complex in a steady state. An error of 10 kJ/mol changes one eightfold at 300 °C. The shared entropies' error can be tenfold too, and isn't in the spread."}, "known_errors": ["Against measurements on small molecules, ωB97M-V missed three of our five marks. Its reaction enthalpies are off by 7 kJ/mol on average (8%) in 27 cases with no transition metal, which passed, and by 20 (24%) in 14 with one, which missed. Its 16 rates of abstraction are off threefold on average, which passed. Its 12 other rates are off twentyfold, and their changes between like cases by 106%, which missed. The worst are its only two of transition metals: Ti(NMe2)4 with NH3 is ten million times too slow, for no known reason, and Fe(CO)4 with H2, which changes spin, 20,000 times too fast. Its 20 activation energies are off by 7 kJ/mol (42%), which missed. In that order CCSD(T), which lacks that Ti case, is off by 6%, 16%, elevenfold, eightfold and 21%. Four more cases have no calculated rate. Nearly all the rates are of silanes and germanes, and none is of Mo, W, Ru, Rh or Ir, nor of an exchange between centres, a silylation, an addition to an oxo or a transfer of O.", "In 47 random cases with a rate, most of them small, a separate search from other random starts gave one over ten times higher in 1 (2%), by 300,000 times, and over ten times lower in 2.", "DFT refines only the potential's lowest saddle for a stage, unless that fails. "], "molecules": {"MoHCp(CO)2": {"spin": "singlet", "other_spins_over_it_kJ_mol": {"triplet": {"ωB97M-V": 9.6, "PW6B95-D3(BJ)": 25.3, "PBE0-D3(BJ)": 18.6, "r²SCAN-D4": 17.5}}, "charges_e": ["Mo +0.36"], "dipole_D": 3.51, "symmetry_number": 1}, "CH4": {"spin": "singlet", "reacting_bonds": ["C–H 1.10 Å, order 1.00"], "dipole_D": 0.0, "symmetry_number": 12}, "MoH2(CH3)Cp(CO)2": {"search": "This form is from a further search, which started from a like molecule's form. It's 16 kJ/mol under the first search's in ωB97M-V, from which the path was sought.", "spin": "singlet", "reacting_bonds": ["Mo–C 2.26 Å, order 1.02", "Mo–H 1.68 Å, order 0.73"], "charges_e": ["Mo +0.36"], "dipole_D": 3.47, "symmetry_number": 1}}, "the_parted_bond_in_the_product": "C–H 3.62 Å, order 0.00", "reaction_enthalpy_at_298_K_kJ_mol": {"ωB97M-V": -21.5, "PW6B95-D3(BJ)": -13.0, "PBE0-D3(BJ)": -26.3, "r²SCAN-D4": -28.5, "range": "15.5 kJ/mol, 69% of their mean size", "signs": "agree"}, "of_which_zero_point_kJ_mol": 3.6, "reaction_entropy_at_298_K_J_mol_K": -155.7, "ωB97M-V_reaction_free_energy_at_1_bar_kJ_mol": {"100 °C": 36.5, "200 °C": 51.8, "300 °C": 66.8, "400 °C": 81.5}, "paths": [{"whole_spin": "singlet", "tries": 224, "path": "The lowest found. A lower one may exist.", "stages": [{"saddle_between": "the reactants' complex and the product, by descents on the potential, whose saddle is like this one", "imaginary_mode_cm-1": "805i", "enthalpy_over_the_free_reactants_at_298_K_kJ_mol": {"ωB97M-V": 9.2, "PW6B95-D3(BJ)": 14.6, "PBE0-D3(BJ)": -0.7, "r²SCAN-D4": -0.9, "range": "15.5 kJ/mol, of values near zero", "signs": "too near zero to tell"}, "of_which_zero_point_kJ_mol": -0.1, "entropy_at_298_K_J_mol_K": -147.1, "parting": ["C–H 1.58 Å, order 0.28"], "forming": ["Mo–C 2.32 Å, order 0.76", "Mo–H 1.68 Å, order 0.57"], "other_bonds_between_the_two": ["C–H 1.91 Å, order 0.13"], "charge_on_the_first_reactants_atoms_e": 0.06, "structure_Å": "Mo 0.00 0.00 0.00; C -2.23 0.20 0.67; H -2.76 -0.62 1.15; C -1.50 1.23 1.34; H -1.38 1.33 2.42; C -0.98 2.10 0.35; H -0.38 2.99 0.54; C -1.39 1.62 -0.93; H -1.17 2.09 -1.89; C -2.17 0.45 -0.73; H -2.64 -0.15 -1.51; C 0.39 -1.28 -1.42; O 0.57 -2.02 -2.29; C 1.24 -0.80 1.33; O 1.93 -1.27 2.11; H -0.37 -1.54 0.59; C 1.90 1.33 -0.07; H 1.93 1.72 0.96; H 2.86 0.83 -0.26; H 1.15 0.45 -1.14; H 1.82 2.19 -0.75"}], "lowest_complexes_found": [{"what": "an intermediate with both the old and the new bonds, off the path that was found", "enthalpy_over_the_free_reactants_at_298_K_kJ_mol": {"ωB97M-V": -41.8, "PW6B95-D3(BJ)": -41.8, "PBE0-D3(BJ)": -44.9, "r²SCAN-D4": -43.6, "range": "3.1 kJ/mol, 7% of their mean size", "signs": "agree"}, "entropy_at_298_K_J_mol_K": -127.4, "parting": ["C–H 1.12 Å, order 0.85"], "forming": ["Mo–C 2.68 Å, order 0.23", "Mo–H 2.10 Å, order 0.11"], "charge_on_the_first_reactants_atoms_e": -0.07}]}], "rates": {"°C": [100, 200, 300, 400], "log10_rate_constant_cm3_per_molecule_and_s": {"ωB97M-V": [-15.2, -14.8, -14.4, -14.2], "PW6B95-D3(BJ)": [-15.9, -15.4, -14.9, -14.6], "PBE0-D3(BJ)": [-13.9, -13.7, -13.6, -13.4], "r²SCAN-D4": [-13.8, -13.7, -13.5, -13.4], "range": [2.1, 1.7, 1.4, 1.2]}, "ωB97M-V_log10_chance_per_collision": [-5.9, -5.6, -5.3, -5.1], "ωB97M-V_limited_at_300_°C_by": "a saddle", "ωB97M-V_tunnelling_factor_at_the_highest_saddle": [1.5, 1.3, 1.2, 1.2]}, "doubts": ["A single product has to lose its energy in collisions, so at a reactor's low pressure the rate can be far lower, or the product may fall apart in another way.", "Some of these results are doubtful; see the notes after them."], "notes_on_the_results": {"doubts": ["The product's values are for its lowest isomer, whose new ligands are 133° apart. The path may end in a higher isomer that has them side by side, and no way between the two was sought."]}, "run_times": ["search over shapes, conformers and spins, with the learned potential OrbMol-v2, 3 runs (5 to 21 atoms): 9 to 172 s each on 4 vCPUs (AMD EPYC, Intel Xeon).", "ωB97X-D3(BJ) relaxations and vibrations, and single points in four functionals, in PySCF, 2 runs (16 to 21 atoms): 2,741 to 6,035 s each on 8 vCPUs (AMD EPYC).", "ωB97X-D3(BJ) relaxations and vibrations, and single points in four functionals, in PySCF (5 atoms): 15 s on 4 vCPUs (AMD EPYC).", "search for a reaction's path, with the learned potential OrbMol-v2, 2 runs (21 atoms): 1,033 to 1,330 s each on 16 vCPUs (AMD EPYC).", "ωB97X-D3(BJ) saddle search and vibrations, and single points in four functionals, in PySCF (21 atoms): 2,473 s on 8 vCPUs (AMD EPYC).", "ωB97X-D3(BJ) relaxation of a complex, its vibrations, and single points in four functionals, in PySCF, 2 runs (21 atoms): 2,670 to 2,835 s each on 8 vCPUs (AMD EPYC).", "ωB97X-D3(BJ) relaxations and vibrations, and single points in four functionals, in PySCF, 2 runs (21 atoms): 1,448 to 1,988 s each on 16 vCPUs (Intel Xeon)."]}